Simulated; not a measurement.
{"material": "F-43m CuCl(110) on Fm-3m Mg₂Ge(110)", "family": "junctions of semiconductors and insulators", "design": {"substrate": "Mg2Ge", "film": "CuCl", "fit": 1}, "method": "One abrupt interface between two stoichiometric slabs in vacuum, at 0 K, with the film strained to the substrate. Indices are on the axes of each space group's standard setting. Each crystal was relaxed beforehand in r²SCAN+rVV10 in VASP. The learned potential PET-MAD ranked its faces and endings, and with D3 chose the arrangement, and but for magnetic metals and some other magnets set the film's thinning and inner displacements and each slab's far face, which DFT holds as they are. r²SCAN+rVV10 in our DFT code (PAW, 480 eV, dipole correction) relaxed up to 6 Å on each side of the interface, and the same atoms of each slab alone, for up to three pairs of endings. The values are those of the pair with the highest work of separation less the cost of its two cuts, which is the potential's less what the bare slabs gain in DFT. Band edges are those of the unstrained bulk crystals in HSE06, plus any spin–orbit shift from r²SCAN in VASP, lined up by the atoms' potentials in each slab's middle, and followed to the interface along any field there.", "check_against_measurements": {"summary": "The valence offsets were compared with published measurements on 103 pairs, whatever face was measured, and the conduction offsets on 40, many of them derived from measured gaps. They were 0.91 and 0.93 eV off (root mean square). Half of the valence offsets were within 0.38 eV, but 19 missed by over 1 eV, and the worst by 3.9 eV. Sorted afterwards, those with a face that is said to be made neutral by a partly filled plane, or with a warning of a field, did no better than predicting no change, and those with a gap of over 6 eV were about 1.2 eV off. The work and the dipole are unchecked. About a fifth of the library was added after this comparison: most of its magnets, ordered alloys and semimetals, every crystal of over 24 atoms, and those with Pr, Nd or a noble gas.", "properties": {"valence offset": {"bar": "missed, with a mean error in a change of 0.92 eV, against a bar of 0.35 and 1.76 for predicting no change", "least_change_taken_as_resolved": "0.95 eV"}, "conduction offset": {"bar": "missed, with a mean error in a change of 0.70 eV, against a bar of 0.35 and 1.42 for predicting no change", "least_change_taken_as_resolved": "0.95 eV"}}}, "known_limit": "Our DFT code often warns that a k-mesh, which is shifted off Γ, lacks the crystal's symmetry. For 107 bulk crystals with that warning, the HSE06 gaps were within 0.1 eV of VASP's. Its effect on the slabs is untested.", "warnings": ["Nothing tests how far the two crystals would react in time, or whether this interface could be grown. Other faces, endings or oxygen contents can give very different values."], "caution": "Some of these results are doubtful; see the notes after them.", "substrate": {"formula": "Mg2Ge", "space_group": "Fm-3m", "lattice_lengths_A": [6.343, 6.343, 6.343], "face": "(110)", "cells_in_the_ending": 1, "outer_planes_before_relaxing": "Mg₂Ge, Mg₂Ge at 2.2 Å", "on_the_relaxed_bare_face": "each element's outermost atom lies at a depth of 0.0 Å for Ge and 0.1 Å for Mg", "hse06_gap_eV": 0.42, "r2scan_rvv10_gap_without_spin_orbit_coupling_eV": 0.39, "spin_orbit_coupling_included": true, "bare_ionisation_energy_eV": 4.12, "bare_electron_affinity_eV": 3.7}, "film": {"formula": "CuCl", "space_group": "F-43m", "lattice_lengths_A": [5.329, 5.329, 5.329], "face": "(110)", "cells_in_the_ending": 1, "outer_planes_before_relaxing": "CuCl, CuCl at 1.9 Å", "on_the_relaxed_bare_face": "each element's outermost atom lies at a depth of 0.0 Å for Cl and 1.1 Å for Cu", "note": "The lattice lengths are the unstrained crystal's, and the bare levels the strained film's.", "hse06_gap_eV": 2.36, "r2scan_rvv10_gap_without_spin_orbit_coupling_eV": 0.94, "spin_orbit_coupling_included": true, "bare_ionisation_energy_eV": 5.83, "bare_electron_affinity_eV": 3.47}, "fit": "3 cells of CuCl(110) on 2 of Mg₂Ge(110), with [1-1-2] along [001], in 56.9 Å² and 132 atoms; the film is strained by −2.8% and −2.8% in the plane and +3.5% along its normal", "values": {"valence_offset_eV": -1.67, "conduction_offset_eV": 0.27, "work_of_separation_J_per_m2": 1.19, "shortest_distance_across_A": 2.32, "interface_dipole_eV": 0.03, "alignment": "straddling (type I), with the lower conduction edge in Mg₂Ge and the higher valence edge in Mg₂Ge"}, "standard_errors": {}, "definitions": {"valence_offset_eV": "The film's valence edge less the substrate's.", "conduction_offset_eV": "The film's conduction edge less the substrate's.", "work_of_separation_J_per_m2": "The energy to part the interface into two relaxed slabs, with the film still strained.", "shortest_distance_across_A": "The shortest distance between an atom of the substrate and one of the film.", "interface_dipole_eV": "How far joining raises the film's levels against the substrate's, from where a common vacuum level puts them."}, "search": ["the learned potential PET-MAD, with D3's dispersion, relaxed 32 placings, and has a work of separation of 1.32 J/m² for this one", "Mg₂Ge ends, before relaxing and in one cell of its face, in Mg₂Ge, Mg₂Ge at 2.2 Å", "CuCl ends, before relaxing and in one cell of its face, in CuCl, CuCl at 1.9 Å"], "other_endings": [], "bonding": "shortest distance across 2.32 Å (Cu–Ge, the film's atom first); contacts within 1.17 times their covalent radii and 0.7 Å of both atoms' shortest: Cu–Ge 5.3 per nm² at 2.32–2.38 Å, Cl–Mg 7.0 per nm² at 2.35–2.57 Å, Cu–Mg 8.8 per nm² at 2.65–3.04 Å", "structure": {"cell_A": [[0.0, 6.342, 0.0], [-8.97, 0.0, 0.0], [0.0, 0.0, 57.6]], "symbols": "Mg Mg Ge Mg Mg Ge Mg Mg Ge Mg Mg Ge Mg Mg Ge Mg Mg Ge Mg Mg Ge Mg Mg Ge Mg Mg Ge Mg Mg Ge Mg Mg Ge Mg Mg Ge Mg Mg Ge Mg Mg Ge Mg Mg Ge Mg Mg Ge Mg Mg Ge Mg Mg Ge Mg Mg Ge Mg Mg Ge Cu Cl Cu Cl Cu Cl Cu Cl Cu Cl Cu Cl Cu Cl Cu Cl Cu Cl Cu Cl Cu Cl Cu Cl Cu Cl Cu Cl Cu Cl Cu Cl Cu Cl Cu Cl Cu Cl Cu Cl Cu Cl Cu Cl Cu Cl Cu Cl Cu Cl Cu Cl Cu Cl Cu Cl Cu Cl Cu Cl Cu Cl Cu Cl Cu Cl Cu Cl Cu Cl Cu Cl", "substrate_atoms": 60, "positions_from_the_learned_potential_A": [[-4.48, 4.63, 6.86], [-4.48, 1.71, 6.86], [-2.24, 3.17, 6.76], [-2.24, 1.61, 9.01], [-2.24, 4.73, 9.01], [-4.48, 0.0, 8.98], [-4.48, 4.76, 11.28], [-4.48, 1.59, 11.28], [-2.24, 3.17, 11.28], [-2.24, 1.59, 13.52], [-2.24, 4.76, 13.52], [-4.48, 0.0, 13.52], [-4.48, 4.76, 15.76], [-4.48, 1.59, 15.76], [-2.24, 3.17, 15.76], [-2.24, 1.59, 18.0], [-2.24, 4.76, 18.0], [-4.48, 0.0, 18.0], [-4.48, 4.76, 20.25], [-4.48, 1.59, 20.25], [-2.24, 3.17, 20.25], [-2.23, 1.58, 22.49], [-2.23, 4.76, 22.48], [-4.49, 6.34, 22.44], [-4.46, 4.73, 24.65], [-4.48, 1.6, 24.66], [-2.24, 3.17, 24.73], [-2.34, 1.61, 26.95], [-2.3, 4.81, 26.97], [-4.5, 6.33, 26.74], [-8.97, 4.63, 6.86], [-8.97, 1.71, 6.86], [-6.73, 3.17, 6.76], [-6.73, 1.61, 9.01], [-6.73, 4.73, 9.01], [-8.97, 0.0, 8.98], [0.0, 4.76, 11.28], [0.0, 1.59, 11.28], [-6.73, 3.17, 11.28], [-6.73, 1.59, 13.52], [-6.73, 4.76, 13.52], [0.0, 0.0, 13.52], [0.0, 4.76, 15.76], [0.0, 1.59, 15.76], [-6.73, 3.17, 15.76], [-6.73, 1.59, 18.0], [-6.73, 4.76, 18.0], [0.0, 0.0, 18.0], [0.0, 4.76, 20.25], [0.0, 1.59, 20.25], [-6.73, 3.17, 20.25], [-6.74, 1.59, 22.49], [-6.74, 4.75, 22.5], [-8.97, 0.0, 22.51], [-0.02, 4.74, 24.76], [-8.96, 1.61, 24.77], [-6.73, 3.16, 24.7], [-6.68, 1.5, 27.04], [-6.67, 4.75, 26.89], [-0.02, 0.01, 26.98], [-1.48, 5.06, 49.75], [-8.49, 4.66, 50.84], [-2.08, 1.05, 48.74], [-2.61, 3.47, 48.62], [-1.63, 4.82, 47.16], [-8.38, 4.78, 46.56], [-1.58, 1.71, 44.81], [-2.27, 3.91, 44.81], [-1.58, 4.88, 42.86], [-8.25, 4.97, 42.86], [-1.58, 1.71, 40.91], [-2.27, 3.91, 40.91], [-1.58, 4.88, 38.96], [-8.25, 4.97, 38.96], [-1.58, 1.71, 37.01], [-2.27, 3.91, 37.01], [-1.58, 4.88, 35.06], [-8.25, 4.97, 35.06], [-2.7, 1.65, 32.99], [-2.21, 3.89, 33.03], [-1.76, 4.61, 30.74], [-8.45, 4.82, 31.17], [-1.36, 0.1, 28.93], [-2.21, 3.27, 28.87], [-4.47, 0.83, 49.75], [-2.51, 0.44, 50.84], [-5.07, 3.17, 48.74], [-5.6, 5.58, 48.62], [-4.62, 0.59, 47.16], [-2.4, 0.55, 46.56], [-4.57, 3.83, 44.81], [-5.26, 6.02, 44.81], [-4.57, 0.66, 42.86], [-2.27, 0.74, 42.86], [-4.57, 3.83, 40.91], [-5.26, 6.02, 40.91], [-4.57, 0.66, 38.96], [-2.27, 0.74, 38.96], [-4.57, 3.83, 37.01], [-5.26, 6.02, 37.01], [-4.57, 0.66, 35.06], [-2.27, 0.74, 35.06], [-4.57, 3.52, 33.07], [-5.32, 5.91, 33.25], [-5.04, 1.31, 31.88], [-2.48, 0.5, 30.97], [-3.82, 0.15, 28.95], [-5.92, 0.19, 29.94], [-7.46, 2.94, 49.75], [-5.5, 2.55, 50.84], [-8.06, 5.28, 48.74], [-8.59, 1.35, 48.62], [-7.61, 2.7, 47.16], [-5.39, 2.67, 46.56], [-7.56, 5.94, 44.81], [-8.25, 1.8, 44.81], [-7.56, 2.77, 42.86], [-5.26, 2.85, 42.86], [-7.56, 5.94, 40.91], [-8.25, 1.8, 40.91], [-7.56, 2.77, 38.96], [-5.26, 2.85, 38.96], [-7.56, 5.94, 37.01], [-8.25, 1.8, 37.01], [-7.56, 2.77, 35.06], [-5.26, 2.85, 35.06], [-7.63, 5.86, 33.0], [-8.31, 1.75, 33.12], [-6.97, 3.07, 31.97], [-5.01, 3.34, 30.9], [-7.96, 5.94, 29.09], [-7.19, 3.19, 28.58]], "relaxed_positions_A": [[-4.48, 4.63, 6.86], [-4.48, 1.71, 6.86], [-2.24, 3.17, 6.76], [-2.24, 1.61, 9.01], [-2.24, 4.73, 9.01], [-4.48, 0.0, 8.98], [-4.48, 4.76, 11.28], [-4.48, 1.59, 11.28], [-2.24, 3.17, 11.28], [-2.24, 1.59, 13.52], [-2.24, 4.76, 13.52], [-4.48, 0.0, 13.52], [-4.48, 4.76, 15.76], [-4.48, 1.59, 15.76], [-2.24, 3.17, 15.76], [-2.24, 1.59, 18.0], [-2.24, 4.76, 18.0], [-4.48, 0.0, 18.0], [-4.48, 4.76, 20.25], [-4.48, 1.59, 20.25], [-2.24, 3.17, 20.25], [-2.23, 1.58, 22.49], [-2.23, 4.76, 22.49], [-4.49, 6.34, 22.47], [-4.45, 4.73, 24.67], [-4.48, 1.61, 24.68], [-2.23, 3.17, 24.74], [-2.34, 1.58, 26.93], [-2.31, 4.8, 26.99], [-4.51, 6.33, 26.8], [-8.97, 4.63, 6.86], [-8.97, 1.71, 6.86], [-6.73, 3.17, 6.76], [-6.73, 1.61, 9.01], [-6.73, 4.73, 9.01], [-8.97, 0.0, 8.98], [0.0, 4.76, 11.28], [0.0, 1.59, 11.28], [-6.73, 3.17, 11.28], [-6.73, 1.59, 13.52], [-6.73, 4.76, 13.52], [0.0, 0.0, 13.52], [0.0, 4.76, 15.76], [0.0, 1.59, 15.76], [-6.73, 3.17, 15.76], [-6.73, 1.59, 18.0], [-6.73, 4.76, 18.0], [0.0, 0.0, 18.0], [0.0, 4.76, 20.25], [0.0, 1.59, 20.25], [-6.73, 3.17, 20.25], [-6.73, 1.59, 22.49], [-6.73, 4.75, 22.49], [-8.97, 0.0, 22.52], [-0.02, 4.73, 24.76], [-8.96, 1.61, 24.77], [-6.72, 3.17, 24.73], [-6.72, 1.51, 27.03], [-6.69, 4.76, 26.93], [-0.03, -0.0, 26.99], [-1.48, 5.07, 49.79], [-8.49, 4.67, 50.88], [-2.08, 1.06, 48.78], [-2.61, 3.48, 48.66], [-1.63, 4.83, 47.2], [-8.39, 4.79, 46.6], [-1.59, 1.72, 44.85], [-2.27, 3.92, 44.85], [-1.59, 4.89, 42.9], [-8.25, 4.98, 42.9], [-1.59, 1.72, 40.95], [-2.27, 3.92, 40.95], [-1.59, 4.89, 39.0], [-8.25, 4.98, 39.0], [-1.59, 1.72, 37.05], [-2.27, 3.92, 37.05], [-1.59, 4.89, 35.1], [-8.25, 4.98, 35.1], [-2.71, 1.65, 32.99], [-2.22, 3.89, 33.1], [-1.74, 4.58, 30.68], [-8.46, 4.8, 31.24], [-1.37, 0.15, 28.94], [-2.17, 3.24, 28.89], [-4.47, 0.84, 49.79], [-2.51, 0.45, 50.88], [-5.07, 3.18, 48.78], [-5.6, 5.59, 48.66], [-4.62, 0.6, 47.2], [-2.41, 0.56, 46.6], [-4.57, 3.84, 44.85], [-5.26, 6.03, 44.85], [-4.57, 0.67, 42.9], [-2.27, 0.75, 42.9], [-4.57, 3.84, 40.95], [-5.26, 6.03, 40.95], [-4.57, 0.67, 39.0], [-2.27, 0.75, 39.0], [-4.57, 3.84, 37.05], [-5.26, 6.03, 37.05], [-4.57, 0.67, 35.1], [-2.27, 0.75, 35.1], [-4.57, 3.52, 33.09], [-5.32, 5.91, 33.3], [-5.07, 1.34, 31.92], [-2.5, 0.44, 31.01], [-3.85, 0.18, 29.01], [-5.95, 0.18, 30.05], [-7.46, 2.95, 49.79], [-5.5, 2.56, 50.88], [-8.06, 5.29, 48.78], [-8.59, 1.36, 48.66], [-7.61, 2.71, 47.2], [-5.4, 2.68, 46.6], [-7.56, 5.95, 44.85], [-8.25, 1.81, 44.85], [-7.56, 2.78, 42.9], [-5.26, 2.86, 42.9], [-7.56, 5.95, 40.95], [-8.25, 1.81, 40.95], [-7.56, 2.78, 39.0], [-5.26, 2.86, 39.0], [-7.56, 5.95, 37.05], [-8.25, 1.81, 37.05], [-7.56, 2.78, 35.1], [-5.26, 2.86, 35.1], [-7.65, 5.87, 33.03], [-8.28, 1.78, 33.14], [-6.94, 3.09, 31.94], [-4.95, 3.36, 30.9], [-7.97, 6.01, 29.11], [-7.19, 3.17, 28.62]], "largest_force_eV_per_A": 0.015}, "notes_on_the_results": {"warnings": ["The joined cell has rearranged, moving an atom of Cu in CuCl by 2.8 Å, and another search could end elsewhere.", "The crystals have begun to react or mix, and the values include that. These atoms have lost at least half of their shortest bonds to their own crystal, and are bonded to the other: 1 Cu of CuCl (from Cl to Ge) and 2 Cl of CuCl (from Cu to Mg)."]}, "run_times": ["structure search with the learned potential PET-MAD and D3 (132 atoms): 293 s on 16 vCPUs (AMD EPYC).", "r²SCAN+rVV10 potentials and edges of a bulk crystal in our DFT code, 2 runs (2 to 3 atoms): 4 s each on 16 vCPUs (AMD EPYC).", "HSE06 band edges of a bulk crystal in our DFT code, 2 runs (2 to 3 atoms): 5 to 9 s each on 16 vCPUs (AMD EPYC).", "r²SCAN+rVV10 relaxation of a slab in our DFT code, 3 runs (60 to 132 atoms): 67 to 456 s each on 16 vCPUs (AMD EPYC, Intel Xeon).", "r²SCAN+rVV10 single point of a slab in our DFT code, 3 runs (60 to 132 atoms): 77 to 738 s each on 16 vCPUs (AMD EPYC, Intel Xeon)."]}